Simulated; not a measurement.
{"material": "I-42d CaGeN₂(001) on P-43m Cu₃VS₄(100)", "family": "junctions of semiconductors and insulators", "design": {"substrate": "Cu3VS4", "film": "CaGeN2", "fit": 1}, "method": "One abrupt interface between two stoichiometric slabs in vacuum, at 0 K, with the film strained to the substrate. Indices are on the axes of each space group's standard setting. Each crystal was relaxed beforehand in r²SCAN+rVV10 in VASP. The learned potential PET-MAD ranked its faces and endings, and with D3 chose the arrangement, and but for magnetic metals and some other magnets set the film's thinning and inner displacements and each slab's far face, which DFT holds as they are. r²SCAN+rVV10 in our DFT code (PAW, 480 eV, dipole correction) relaxed up to 6 Å on each side of the interface, and the same atoms of each slab alone, for up to three pairs of endings. The values are those of the pair with the highest work of separation less the cost of its two cuts, which is the potential's less what the bare slabs gain in DFT. That pair's bare substrate is then looked up in a table, made once beforehand, of the slabs that this library's calculations relaxed for the same cut of that face. The lowest in the same cell and on the same k-mesh is taken, unless one on another mesh, or in a smaller cell that tiles this one, is clearly lower. Any with more paired anions is passed over. The table's slab is run as it stands, in this cell and on this k-mesh, and here it's 0.25 J/m² lower than the search's own. So the work of separation, the substrate's bare levels and the dipole are that slab's. The bare film is the search's own, and may not be its lowest. The field that carries the joined cell's band edges to the interface is still fitted with the search's own slab. Band edges are those of the unstrained bulk crystals in HSE06, plus any spin–orbit shift, lined up by the atoms' potentials in each slab's middle, and followed to the interface along any field there. The spin–orbit shifts of Cu₃VS₄ and CaGeN₂ are from r²SCAN in VASP.", "check_against_measurements": {"summary": "The valence offsets were compared with published measurements on 103 pairs, whatever face was measured, and the conduction offsets on 40, many of them derived from measured gaps. They were 0.91 and 0.93 eV off (root mean square). Half of the valence offsets were within 0.38 eV, but 19 missed by over 1 eV, and the worst by 3.9 eV. Sorted afterwards, those with a face that is said to be made neutral by a partly filled plane, or with a warning of a field, did no better than predicting no change, and those with a gap of over 6 eV were about 1.2 eV off. The work and the dipole are unchecked. About a fifth of the library was added after this comparison: most of its magnets, ordered alloys and semimetals, every crystal of over 24 atoms, and those with Pr, Nd or a noble gas.", "properties": {"valence offset": {"bar": "missed, with a mean error in a change of 0.92 eV, against a bar of 0.35 and 1.76 for predicting no change", "least_change_taken_as_resolved": "0.95 eV"}, "conduction offset": {"bar": "missed, with a mean error in a change of 0.70 eV, against a bar of 0.35 and 1.42 for predicting no change", "least_change_taken_as_resolved": "0.95 eV"}}}, "warnings": ["Nothing tests how far the two crystals would react in time, or whether this interface could be grown. Other faces, endings or oxygen contents can give very different values."], "caution": "Some of these results are doubtful; see the notes after them.", "substrate": {"formula": "Cu3VS4", "space_group": "P-43m", "lattice_lengths_A": [5.342, 5.342, 5.342], "face": "(100)", "cells_in_the_ending": 2, "outer_planes_before_relaxing": "Cu, S₄ at 1.4 Å, Cu₄V₂ at 2.7 Å", "on_the_relaxed_bare_face": "each element's outermost atom lies at a depth of 0.0 Å for S, 1.2 Å for Cu and 1.3 Å for V", "hse06_gap_eV": 2.0, "r2scan_rvv10_gap_without_spin_orbit_coupling_eV": 1.19, "spin_orbit_coupling_included": true, "bare_ionisation_energy_eV": 6.42, "bare_electron_affinity_eV": 4.42}, "film": {"formula": "CaGeN2", "space_group": "I-42d", "lattice_lengths_A": [5.435, 5.435, 7.067], "face": "(001)", "cells_in_the_ending": 1, "outer_planes_before_relaxing": "N, CaGe at 0.9 Å, N₂ at 1.8 Å, CaGe at 2.7 Å (the cut goes through a plane of N₂, and leaves it partly filled, with N)", "on_the_relaxed_bare_face": "each element's outermost atom lies at a depth of 0.0 Å for N, 0.4 Å for Ca and 0.7 Å for Ge", "note": "The lattice lengths are the unstrained crystal's, and the bare levels the strained film's.", "hse06_gap_eV": 4.01, "r2scan_rvv10_gap_without_spin_orbit_coupling_eV": 3.28, "spin_orbit_coupling_included": true, "bare_ionisation_energy_eV": 5.1, "bare_electron_affinity_eV": 1.09}, "fit": "2 cells of CaGeN₂(001) on 2 of Cu₃VS₄(100), with [110] along [011], in 57.1 Å² and 168 atoms; the film is strained by −1.7% and −1.7% in the plane and +3.3% along its normal", "values": {"valence_offset_eV": 0.06, "conduction_offset_eV": 2.06, "work_of_separation_J_per_m2": 0.94, "shortest_distance_across_A": 1.84, "interface_dipole_eV": -1.27, "alignment": "between types I and II, as the two valence edges are nearly level"}, "standard_errors": {}, "definitions": {"valence_offset_eV": "The film's valence edge less the substrate's.", "conduction_offset_eV": "The film's conduction edge less the substrate's.", "work_of_separation_J_per_m2": "The energy to part the interface into two relaxed slabs, with the film still strained.", "shortest_distance_across_A": "The shortest distance between an atom of the substrate and one of the film.", "interface_dipole_eV": "How far joining raises the film's levels against the substrate's, from where a common vacuum level puts them."}, "search": ["the learned potential PET-MAD, with D3's dispersion, relaxed 32 placings, and has a work of separation of 1.27 J/m² for this one, against its own bare slabs", "Cu₃VS₄(100) is made neutral by a partly filled outer plane, and ends, before relaxing and in 2 cells of its face, in Cu, S₄ at 1.4 Å, Cu₄V₂ at 2.7 Å", "CaGeN₂ ends, before relaxing and in one cell of its face, in N, CaGe at 0.9 Å, N₂ at 1.8 Å, CaGe at 2.7 Å (the cut goes through a plane of N₂, and leaves it partly filled, with N)"], "other_endings": [], "bonding": "shortest distance across 1.84 Å (N–Cu, the film's atom first); contacts within 1.17 times their covalent radii and 0.7 Å of both atoms' shortest: N–Cu 1.8 per nm² at 1.84 Å, Ca–S 3.5 per nm² at 2.86–2.95 Å", "structure": {"cell_A": [[5.342, 5.342, 0.0], [-5.342, 5.342, 0.0], [0.0, 0.0, 60.48]], "symbols": "Cu S S S S Cu Cu V Cu Cu V S S S S Cu Cu S S S S Cu Cu V Cu Cu V S S S S Cu Cu S S S S Cu Cu V Cu Cu V S S S S Cu Cu S S S S Cu Cu V Cu Cu V S S S S Cu Cu S S S S Cu Cu V Cu Cu V S S S S Cu N Ca Ge N N Ca Ge N N Ca Ge N N Ca Ge N N Ca Ge N N Ca Ge N N Ca Ge N N Ca Ge N N Ca Ge N N Ca Ge N N Ca Ge N N Ca Ge N N Ca Ge N N Ca Ge N N Ca Ge N N Ca Ge N N Ca Ge N N Ca Ge N N Ca Ge N N Ca Ge N N Ca Ge N N Ca Ge N", "substrate_atoms": 80, "positions_from_the_learned_potential_A": [[2.66, 2.67, 6.76], [-1.38, 9.3, 7.92], [1.37, 1.37, 7.92], [-1.42, 3.92, 7.89], [1.41, 6.75, 7.89], [0.0, 7.97, 9.19], [2.63, 5.35, 9.19], [-2.67, 8.01, 9.24], [-0.01, 2.7, 9.19], [-2.64, 5.33, 9.18], [2.67, 8.01, 9.13], [1.4, 3.94, 10.48], [-1.41, 6.74, 10.48], [1.4, 9.28, 10.44], [3.94, 6.74, 10.44], [2.67, 2.67, 11.88], [-2.67, 2.67, 11.85], [3.95, 3.95, 13.26], [1.4, 1.4, 13.26], [-1.4, 3.95, 13.26], [1.4, 6.74, 13.26], [-0.0, 8.01, 14.54], [2.67, 5.34, 14.54], [2.67, 2.67, 14.54], [0.0, 2.67, 14.54], [-2.67, 5.34, 14.54], [-2.67, 2.67, 14.54], [1.4, 3.95, 15.81], [-1.4, 6.74, 15.81], [-3.95, 3.95, 15.81], [3.95, 6.74, 15.81], [2.67, 2.67, 17.21], [-2.67, 2.67, 17.21], [3.95, 3.95, 18.6], [1.4, 1.4, 18.6], [-1.4, 3.95, 18.6], [1.4, 6.74, 18.6], [-0.0, 8.01, 19.88], [2.67, 5.34, 19.88], [2.67, 2.67, 19.88], [0.0, 2.67, 19.88], [-2.67, 5.34, 19.88], [-2.67, 2.67, 19.88], [1.4, 3.95, 21.15], [-1.4, 6.74, 21.15], [-3.95, 3.95, 21.15], [3.95, 6.74, 21.15], [2.67, 2.67, 22.55], [-2.67, 2.67, 22.55], [3.95, 3.95, 23.95], [1.4, 1.4, 23.95], [-1.4, 3.95, 23.95], [1.4, 6.74, 23.95], [-0.0, 8.01, 25.22], [2.67, 5.34, 25.22], [2.67, 2.67, 25.22], [0.0, 2.67, 25.22], [-2.67, 5.34, 25.22], [-2.67, 2.67, 25.22], [1.4, 3.95, 26.49], [-1.4, 6.74, 26.49], [-3.95, 3.95, 26.49], [3.95, 6.74, 26.49], [-2.64, 8.03, 27.9], [2.65, 8.01, 27.88], [-1.36, 9.29, 29.32], [-3.89, 6.74, 29.32], [-1.4, 3.96, 29.24], [1.38, 6.76, 29.29], [0.01, 8.01, 30.63], [2.7, 5.38, 30.52], [2.68, 2.71, 30.6], [0.01, 2.71, 30.5], [-2.55, 5.38, 30.59], [-2.66, 2.68, 30.52], [1.36, 4.03, 31.74], [-1.44, 6.83, 31.96], [-3.89, 4.0, 31.84], [-1.37, 1.44, 31.82], [-1.99, 3.3, 32.94], [-1.4, 7.93, 53.72], [-2.16, 5.9, 53.35], [0.1, 3.06, 52.99], [-0.35, 4.65, 52.16], [1.38, 1.96, 52.27], [3.13, 3.23, 51.31], [0.55, 0.63, 51.25], [-3.43, 5.08, 50.38], [-0.75, 6.9, 50.3], [0.52, 3.35, 49.42], [-2.12, 5.99, 49.43], [-3.05, 7.34, 48.55], [-1.22, 4.67, 48.48], [0.53, 0.65, 47.61], [3.2, 3.32, 47.61], [-0.81, 7.75, 46.69], [-3.48, 4.24, 46.69], [-2.14, 6.0, 45.78], [0.53, 3.32, 45.78], [-0.38, 4.66, 44.87], [1.44, 1.99, 44.87], [3.2, 3.32, 43.96], [0.53, 0.65, 43.96], [-3.48, 5.08, 43.04], [-0.8, 6.91, 43.04], [0.53, 3.32, 42.13], [-2.14, 6.0, 42.13], [-3.06, 7.33, 41.22], [-1.23, 4.66, 41.22], [0.53, 0.65, 40.31], [3.2, 3.32, 40.31], [-0.82, 7.77, 39.36], [-3.5, 4.25, 39.48], [-2.18, 5.98, 38.51], [0.53, 3.34, 38.47], [-0.4, 4.73, 37.67], [1.43, 2.02, 37.5], [-2.05, 8.63, 36.73], [0.56, 0.65, 36.58], [-3.49, 5.08, 35.61], [-0.83, 6.87, 35.74], [0.37, 8.52, 34.35], [-1.89, 5.63, 34.92], [-1.14, 4.15, 34.33], [-1.4, 2.58, 53.72], [3.18, 5.9, 53.35], [0.1, 8.4, 52.99], [-0.35, 9.99, 52.16], [1.38, 7.3, 52.27], [-2.21, 3.23, 51.31], [0.55, 5.97, 51.25], [1.91, 5.08, 50.38], [-0.75, 1.55, 50.3], [0.52, 8.69, 49.42], [3.22, 5.99, 49.43], [2.29, 7.34, 48.55], [4.12, 4.67, 48.48], [0.53, 6.0, 47.61], [-2.14, 3.32, 47.61], [-0.81, 2.41, 46.69], [1.87, 4.24, 46.69], [3.2, 6.0, 45.78], [0.53, 8.67, 45.78], [-0.38, 10.0, 44.87], [1.44, 7.33, 44.87], [-2.14, 3.32, 43.96], [0.53, 6.0, 43.96], [1.86, 5.08, 43.04], [-0.8, 1.57, 43.04], [0.53, 8.67, 42.13], [3.2, 6.0, 42.13], [2.29, 7.33, 41.22], [4.12, 4.66, 41.22], [0.53, 6.0, 40.31], [-2.14, 3.32, 40.31], [-0.8, 2.41, 39.39], [1.86, 4.23, 39.4], [3.19, 6.0, 38.48], [0.55, 8.71, 38.49], [-0.33, 10.08, 37.63], [1.45, 7.39, 37.58], [-2.0, 3.23, 36.48], [0.53, 6.03, 36.72], [1.86, 5.16, 35.84], [-0.77, 1.46, 35.57], [1.0, 3.36, 34.41], [3.42, 5.54, 34.94], [3.67, 3.93, 34.31]], "relaxed_positions_A": [[2.66, 2.67, 6.76], [-1.38, 9.3, 7.92], [1.37, 1.37, 7.92], [-1.42, 3.92, 7.89], [1.41, 6.75, 7.89], [0.0, 7.97, 9.19], [2.63, 5.35, 9.19], [-2.67, 8.01, 9.24], [-0.01, 2.7, 9.19], [-2.64, 5.33, 9.18], [2.67, 8.01, 9.13], [1.4, 3.94, 10.48], [-1.41, 6.74, 10.48], [1.4, 9.28, 10.44], [3.94, 6.74, 10.44], [2.67, 2.67, 11.88], [-2.67, 2.67, 11.85], [3.95, 3.95, 13.26], [1.4, 1.4, 13.26], [-1.4, 3.95, 13.26], [1.4, 6.74, 13.26], [0.0, 8.01, 14.54], [2.67, 5.34, 14.54], [2.67, 2.67, 14.54], [0.0, 2.67, 14.54], [-2.67, 5.34, 14.54], [-2.67, 2.67, 14.54], [1.4, 3.95, 15.81], [-1.4, 6.74, 15.81], [-3.95, 3.95, 15.81], [3.95, 6.74, 15.81], [2.67, 2.67, 17.21], [-2.67, 2.67, 17.21], [3.95, 3.95, 18.6], [1.4, 1.4, 18.6], [-1.4, 3.95, 18.6], [1.4, 6.74, 18.6], [0.0, 8.01, 19.88], [2.67, 5.34, 19.88], [2.67, 2.67, 19.88], [0.0, 2.67, 19.88], [-2.67, 5.34, 19.88], [-2.67, 2.67, 19.88], [1.4, 3.95, 21.15], [-1.4, 6.74, 21.15], [-3.95, 3.95, 21.15], [3.95, 6.74, 21.15], [2.67, 2.67, 22.55], [-2.67, 2.67, 22.55], [3.95, 3.95, 23.95], [1.4, 1.4, 23.95], [-1.4, 3.95, 23.95], [1.4, 6.74, 23.95], [0.0, 8.01, 25.22], [2.67, 5.34, 25.22], [2.67, 2.67, 25.22], [0.0, 2.67, 25.22], [-2.67, 5.34, 25.22], [-2.67, 2.67, 25.22], [1.4, 3.95, 26.49], [-1.4, 6.74, 26.49], [-3.95, 3.95, 26.49], [3.95, 6.74, 26.49], [-2.64, 8.04, 27.9], [2.65, 8.0, 27.88], [-1.36, 9.3, 29.31], [-3.9, 6.75, 29.28], [-1.41, 3.96, 29.22], [1.39, 6.75, 29.29], [0.01, 8.01, 30.61], [2.7, 5.37, 30.55], [2.68, 2.7, 30.59], [0.02, 2.72, 30.47], [-2.58, 5.39, 30.55], [-2.66, 2.69, 30.52], [1.37, 4.0, 31.75], [-1.43, 6.81, 31.89], [-3.87, 3.99, 31.84], [-1.35, 1.47, 31.81], [-2.02, 3.28, 32.98], [-1.4, 7.91, 53.73], [-2.16, 5.88, 53.36], [0.1, 3.04, 53.0], [-0.35, 4.63, 52.17], [1.38, 1.94, 52.28], [3.13, 3.21, 51.32], [0.55, 0.61, 51.26], [-3.43, 5.06, 50.39], [-0.75, 6.88, 50.3], [0.52, 3.33, 49.43], [-2.12, 5.97, 49.44], [-3.05, 7.32, 48.55], [-1.22, 4.66, 48.49], [0.53, 0.64, 47.62], [3.2, 3.31, 47.61], [-0.81, 7.73, 46.7], [-3.47, 4.22, 46.7], [-2.14, 5.98, 45.79], [0.53, 3.31, 45.79], [-0.38, 4.64, 44.88], [1.44, 1.97, 44.88], [3.2, 3.31, 43.97], [0.53, 0.64, 43.96], [-3.48, 5.06, 43.05], [-0.8, 6.89, 43.05], [0.53, 3.31, 42.14], [-2.14, 5.98, 42.14], [-3.06, 7.32, 41.23], [-1.23, 4.64, 41.23], [0.53, 0.64, 40.32], [3.2, 3.31, 40.31], [-0.82, 7.75, 39.36], [-3.49, 4.24, 39.47], [-2.18, 5.97, 38.55], [0.52, 3.32, 38.48], [-0.41, 4.71, 37.69], [1.43, 2.01, 37.5], [-2.05, 8.62, 36.78], [0.54, 0.64, 36.62], [-3.51, 5.07, 35.63], [-0.84, 6.86, 35.77], [0.4, 8.54, 34.47], [-1.9, 5.62, 34.97], [-1.15, 4.15, 34.34], [-1.4, 2.57, 53.73], [3.18, 5.88, 53.36], [0.1, 8.39, 53.0], [-0.35, 9.98, 52.17], [1.38, 7.29, 52.28], [-2.21, 3.21, 51.32], [0.55, 5.96, 51.26], [1.91, 5.06, 50.39], [-0.75, 1.54, 50.3], [0.52, 8.67, 49.43], [3.22, 5.97, 49.44], [2.29, 7.32, 48.55], [4.12, 4.66, 48.49], [0.53, 5.98, 47.62], [-2.14, 3.31, 47.61], [-0.81, 2.39, 46.7], [1.87, 4.22, 46.7], [3.2, 5.98, 45.79], [0.53, 8.65, 45.79], [-0.38, 9.99, 44.88], [1.44, 7.31, 44.88], [-2.14, 3.31, 43.97], [0.53, 5.98, 43.96], [1.86, 5.06, 43.05], [-0.8, 1.55, 43.05], [0.53, 8.65, 42.14], [3.2, 5.98, 42.14], [2.29, 7.32, 41.23], [4.12, 4.64, 41.23], [0.53, 5.98, 40.32], [-2.14, 3.31, 40.31], [-0.81, 2.39, 39.39], [1.87, 4.22, 39.4], [3.19, 5.99, 38.51], [0.55, 8.69, 38.51], [-0.35, 10.07, 37.65], [1.46, 7.38, 37.58], [-2.01, 3.22, 36.55], [0.52, 6.01, 36.75], [1.85, 5.12, 35.88], [-0.8, 1.45, 35.61], [0.97, 3.32, 34.51], [3.4, 5.52, 34.98], [3.7, 3.93, 34.33]], "largest_force_eV_per_A": 0.055}, "notes_on_the_results": {"warnings": ["Cu₃VS₄'s bare levels, and so the dipole, are those of its partly filled plane, and may be far from a real surface's. So may the line-up, where the crystals hardly bond.", "CaGeN₂'s bare levels, and so the dipole, are those of its partly filled plane, and may be far from a real surface's. So may the line-up, where the crystals hardly bond.", "Alone, the slab of Cu₃VS₄ has rearranged, moving an atom of Cu by 3.8 Å. Its bare levels are that slab's, and the work is measured against it.", "The method joins the film to the table's slab again only where under 0.5 J/m² of work is left, so this joined cell is the search's own, and may not be the lowest. A lower one would have a higher work, and could have another line-up and dipole.", "The comparison with measurements had each search's own bare slabs and joined cell, so it doesn't test a work that is found this way."]}, "run_times": ["structure search with the learned potential PET-MAD and D3 (168 atoms): 305 s on 16 vCPUs (AMD EPYC).", "r²SCAN+rVV10 potentials and edges of a bulk crystal in our DFT code, 2 runs (8 atoms): 5 to 8 s each on 16 vCPUs (AMD EPYC).", "HSE06 band edges of a bulk crystal in our DFT code, 2 runs (8 atoms): 9 to 13 s each on 16 vCPUs (AMD EPYC, Intel Xeon).", "r²SCAN+rVV10 relaxation of a slab in our DFT code, 3 runs (80 to 168 atoms): 53 to 680 s each on 16 vCPUs (AMD EPYC, Intel Xeon).", "r²SCAN+rVV10 single point of a slab in our DFT code, 3 runs (80 to 168 atoms): 125 to 960 s each on 16 vCPUs (Intel Xeon).", "r²SCAN+rVV10 single point of the table's slab in our DFT code (80 atoms): 148 s on 16 vCPUs (Intel Xeon).", "HSE06 band edges of Cu₃VS₄, at listed points and over the zone, in our DFT code (8 atoms): 15 s on 16 vCPUs (Intel Xeon).", "HSE06 band edges of CaGeN₂, at listed points and over the zone, in our DFT code (8 atoms): 17 s on 16 vCPUs (AMD EPYC)."]}